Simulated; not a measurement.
{"material": "F-43m GaP(110) on F-43m AlAs(110)", "family": "junctions of semiconductors and insulators", "design": {"substrate": "AlAs", "film": "GaP", "fit": 1}, "method": "One abrupt interface between two stoichiometric slabs in vacuum, at 0 K, with the film strained to the substrate. Indices are on the axes of each space group's standard setting. Each crystal was relaxed beforehand in r²SCAN+rVV10 in VASP. The learned potential PET-MAD ranked its faces and endings, and with D3 chose the arrangement, and but for magnetic metals and some other magnets set the film's thinning and inner displacements and each slab's far face, which DFT holds as they are. r²SCAN+rVV10 in our DFT code (PAW, 480 eV, dipole correction) relaxed up to 6 Å on each side of the interface, and the same atoms of each slab alone, for up to three pairs of endings. The values are those of the pair with the highest work of separation less the cost of its two cuts, which is the potential's less what the bare slabs gain in DFT. Band edges are those of the unstrained bulk crystals in HSE06, plus any spin–orbit shift from r²SCAN in VASP, lined up by the atoms' potentials in each slab's middle, and followed to the interface along any field there.", "check_against_measurements": {"summary": "The valence offsets were compared with published measurements on 103 pairs, whatever face was measured, and the conduction offsets on 40, many of them derived from measured gaps. They were 0.91 and 0.93 eV off (root mean square). Half of the valence offsets were within 0.38 eV, but 19 missed by over 1 eV, and the worst by 3.9 eV. Sorted afterwards, those with a face that is said to be made neutral by a partly filled plane, or with a warning of a field, did no better than predicting no change, and those with a gap of over 6 eV were about 1.2 eV off. The work and the dipole are unchecked. About a fifth of the library was added after this comparison: most of its magnets, ordered alloys and semimetals, every crystal of over 24 atoms, and those with Pr, Nd or a noble gas.", "properties": {"valence offset": {"bar": "missed, with a mean error in a change of 0.92 eV, against a bar of 0.35 and 1.76 for predicting no change", "least_change_taken_as_resolved": "0.95 eV"}, "conduction offset": {"bar": "missed, with a mean error in a change of 0.70 eV, against a bar of 0.35 and 1.42 for predicting no change", "least_change_taken_as_resolved": "0.95 eV"}}}, "known_limit": "Our DFT code often warns that a k-mesh, which is shifted off Γ, lacks the crystal's symmetry. For 107 bulk crystals with that warning, the HSE06 gaps were within 0.1 eV of VASP's. Its effect on the slabs is untested.", "warnings": ["Nothing tests how far the two crystals would react in time, or whether this interface could be grown. Other faces, endings or oxygen contents can give very different values."], "substrate": {"formula": "AlAs", "space_group": "F-43m", "lattice_lengths_A": [5.667, 5.667, 5.667], "face": "(110)", "cells_in_the_ending": 1, "outer_planes_before_relaxing": "AlAs, AlAs at 2.0 Å", "on_the_relaxed_bare_face": "each element's outermost atom lies at a depth of 0.0 Å for As and 0.7 Å for Al", "hse06_gap_eV": 1.98, "r2scan_rvv10_gap_without_spin_orbit_coupling_eV": 1.76, "spin_orbit_coupling_included": true, "bare_ionisation_energy_eV": 5.74, "bare_electron_affinity_eV": 3.76}, "film": {"formula": "GaP", "space_group": "F-43m", "lattice_lengths_A": [5.434, 5.434, 5.434], "face": "(110)", "cells_in_the_ending": 1, "outer_planes_before_relaxing": "GaP, GaP at 1.9 Å", "on_the_relaxed_bare_face": "each element's outermost atom lies at a depth of 0.0 Å for P and 0.6 Å for Ga", "note": "The lattice lengths are the unstrained crystal's, and the bare levels the strained film's.", "hse06_gap_eV": 2.21, "r2scan_rvv10_gap_without_spin_orbit_coupling_eV": 1.79, "spin_orbit_coupling_included": true, "bare_ionisation_energy_eV": 5.86, "bare_electron_affinity_eV": 3.65}, "fit": "1 cell of GaP(110) on 1 of AlAs(110), with [1-10] along [1-10], in 22.7 Å² and 38 atoms; the film is strained by +4.3% and +4.3% in the plane and −1.8% along its normal", "values": {"valence_offset_eV": 0.03, "conduction_offset_eV": 0.26, "work_of_separation_J_per_m2": 2.0, "shortest_distance_across_A": 2.37, "interface_dipole_eV": 0.15, "alignment": "between types I and II, as the two valence edges are nearly level"}, "standard_errors": {}, "definitions": {"valence_offset_eV": "The film's valence edge less the substrate's.", "conduction_offset_eV": "The film's conduction edge less the substrate's.", "work_of_separation_J_per_m2": "The energy to part the interface into two relaxed slabs, with the film still strained.", "shortest_distance_across_A": "The shortest distance between an atom of the substrate and one of the film.", "interface_dipole_eV": "How far joining raises the film's levels against the substrate's, from where a common vacuum level puts them."}, "search": ["the learned potential PET-MAD, with D3's dispersion, relaxed 32 placings, and has a work of separation of 1.97 J/m² for this one", "AlAs ends, before relaxing and in one cell of its face, in AlAs, AlAs at 2.0 Å", "GaP ends, before relaxing and in one cell of its face, in GaP, GaP at 1.9 Å"], "other_endings": [], "bonding": "shortest distance across 2.37 Å (P–Al, the film's atom first); contacts within 1.17 times their covalent radii and 0.7 Å of both atoms' shortest: P–Al 4.4 per nm² at 2.37 Å, Ga–As 4.4 per nm² at 2.45 Å", "structure": {"cell_A": [[4.007, 0.0, 0.0], [0.0, 5.667, 0.0], [0.0, 0.0, 50.4]], "symbols": "Al As Al As Al As Al As Al As Al As Al As Al As Al As Ga P Ga P Ga P Ga P Ga P Ga P Ga P Ga P Ga P Ga P", "substrate_atoms": 18, "positions_from_the_learned_potential_A": [[4.0, 5.24, 8.25], [2.0, 4.08, 7.58], [2.0, 2.85, 9.7], [4.01, 1.43, 9.81], [0.0, 5.65, 11.81], [2.0, 4.22, 11.77], [2.0, 2.83, 13.8], [0.0, 1.42, 13.8], [0.0, 0.0, 15.8], [2.0, 4.25, 15.8], [2.0, 2.83, 17.8], [0.0, 1.42, 17.8], [4.01, 0.0, 19.8], [2.0, 4.25, 19.8], [2.0, 2.83, 21.79], [4.01, 1.41, 21.81], [4.01, 0.01, 23.82], [2.0, 4.25, 23.79], [0.0, 5.24, 42.25], [2.01, 4.12, 42.82], [2.01, 2.78, 40.86], [0.01, 1.41, 40.8], [0.0, 5.61, 38.9], [2.01, 4.21, 38.93], [2.0, 2.79, 37.03], [0.0, 1.4, 37.03], [4.01, 5.62, 35.15], [2.0, 4.24, 35.15], [2.0, 2.79, 33.26], [0.0, 1.4, 33.26], [4.01, 5.62, 31.37], [2.0, 4.24, 31.37], [2.01, 2.78, 29.49], [0.0, 1.4, 29.49], [0.0, 5.62, 27.61], [2.0, 4.24, 27.62], [2.01, 2.78, 25.75], [0.0, 1.41, 25.73]], "relaxed_positions_A": [[4.0, 5.24, 8.25], [2.0, 4.08, 7.58], [2.0, 2.85, 9.7], [4.01, 1.43, 9.81], [0.0, 5.65, 11.81], [2.0, 4.22, 11.77], [2.0, 2.83, 13.8], [0.0, 1.42, 13.8], [0.0, 0.0, 15.8], [2.0, 4.25, 15.8], [2.0, 2.83, 17.8], [0.0, 1.42, 17.8], [4.01, 0.0, 19.8], [2.0, 4.25, 19.8], [2.0, 2.83, 21.79], [4.01, 1.41, 21.81], [4.01, 0.01, 23.82], [2.0, 4.25, 23.79], [0.0, 5.24, 42.25], [2.01, 4.12, 42.82], [2.01, 2.78, 40.86], [0.01, 1.41, 40.8], [0.0, 5.61, 38.9], [2.01, 4.21, 38.93], [2.0, 2.79, 37.03], [0.0, 1.4, 37.03], [4.01, 5.62, 35.15], [2.0, 4.24, 35.15], [2.0, 2.79, 33.26], [0.0, 1.4, 33.26], [4.01, 5.62, 31.37], [2.0, 4.24, 31.37], [2.01, 2.78, 29.49], [0.0, 1.4, 29.49], [0.0, 5.62, 27.61], [2.0, 4.24, 27.62], [2.01, 2.78, 25.75], [0.0, 1.41, 25.73]], "largest_force_eV_per_A": 0.055}, "run_times": ["structure search with the learned potential PET-MAD and D3 (38 atoms): 101 s on 16 vCPUs (AMD EPYC).", "r²SCAN+rVV10 potentials and edges of a bulk crystal in our DFT code, 2 runs (2 atoms): 3 to 4 s each on 16 vCPUs (AMD EPYC).", "HSE06 band edges of a bulk crystal in our DFT code, 2 runs (2 atoms): 6 to 8 s each on 16 vCPUs (AMD EPYC, Intel Xeon).", "r²SCAN+rVV10 relaxation of a slab in our DFT code, 3 runs (18 to 38 atoms): 17 to 48 s each on 16 vCPUs (AMD EPYC).", "r²SCAN+rVV10 single point of a slab in our DFT code, 3 runs (18 to 38 atoms): 10 to 22 s each on 16 vCPUs (AMD EPYC)."]}